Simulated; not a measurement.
{"material": "amorphous As₁₉Ge₆Se₇₅", "family": "chalcogenide glasses", "design": {"Ge": 6, "As": 19, "Sb": 0, "Si": 0, "Ga": 0, "chalcogens": {"Se": 100}}, "nominal_atomic_percent": {"As": 19, "Ge": 6, "Se": 75.0}, "method": "One small cell of this glass, which a learned potential quenched from the melt. r²SCAN-D3 in the DFT code relaxed the atoms without spin, in a cell whose volume the potential had set, and HSE06 was run on the result. A gap lies between a cell's highest filled and lowest empty levels at Γ. The gap without tail states leaves about four orbitals per hundred atoms out of each band. The formation energy is from the elements' crystals, with no correction. The quench is many orders of magnitude faster than any real melt's, and the glass has no hydrogen or pores, so a deposited film may be denser or lighter. This composition may crystallise or unmix when it is really melted. In tests r²SCAN-D3 lowered the potential's resting cells by 20 to 75 meV/atom, so the potential's structures are approximate.", "check_against_measurements": "None of these values has been checked against measurements.", "atoms_in_the_cell": {"As": 16, "Ge": 5, "Se": 62}, "shows_crystalline_order": false, "formation_energy_ev_per_atom": -0.026, "r2scan_gap_ev": 1.31, "r2scan_gap_without_tail_states_ev": 1.719, "hse06_gap_ev": 1.86, "hse06_gap_without_tail_states_ev": 2.315, "relaxation": {"converged": true, "steps": 26, "energy_change_ev": -2.538, "largest_force_left_ev_per_angstrom": 0.039}, "structure_from_the_learned_potential": {"cubic_cell_side_angstrom": 13.742, "positions_angstrom": {"As": [[2.038, 1.162, 4.474], [1.746, 12.324, 12.189], [0.98, 3.271, 7.068], [7.984, 11.543, 8.368], [8.607, 5.466, 4.924], [5.098, 1.392, 11.347], [3.07, 4.535, 13.509], [12.164, 7.599, 11.052], [5.264, 10.971, 5.976], [12.429, 12.946, 2.27], [8.386, 12.174, 2.6], [7.306, 3.11, 2.47], [6.728, 6.069, 10.24], [6.635, 12.2, 13.337], [12.477, 8.61, 2.87], [13.642, 6.082, 0.719]], "Ge": [[7.635, 8.001, 7.329], [13.406, 5.895, 8.284], [10.736, 0.188, 9.176], [4.182, 7.909, 13.186], [0.35, 8.364, 5.674]], "Se": [[10.043, 7.29, 12.182], [6.875, 8.798, 1.694], [13.624, 7.976, 12.953], [0.685, 4.137, 13.256], [0.992, 11.198, 0.506], [12.539, 4.317, 6.749], [5.742, 12.367, 7.878], [8.44, 3.955, 12.786], [12.406, 11.364, 0.411], [1.627, 1.926, 10.979], [13.051, 0.304, 8.5], [13.258, 10.246, 4.488], [7.843, 5.436, 2.638], [10.715, 10.502, 10.333], [9.638, 7.011, 8.151], [4.216, 1.052, 1.377], [3.155, 5.692, 1.95], [11.864, 1.091, 0.834], [6.654, 6.713, 5.596], [8.412, 10.091, 6.471], [9.31, 13.349, 7.381], [1.941, 1.209, 2.035], [9.402, 1.89, 12.043], [9.207, 9.099, 1.469], [5.134, 3.256, 3.575], [2.986, 7.984, 1.503], [8.497, 5.108, 8.888], [6.476, 7.393, 13.59], [10.457, 12.674, 3.706], [8.195, 3.125, 5.589], [10.467, 2.248, 2.329], [11.311, 5.459, 0.773], [5.111, 12.708, 4.277], [3.203, 6.247, 11.823], [12.518, 5.325, 10.424], [4.362, 12.612, 0.476], [1.972, 3.55, 4.885], [13.372, 6.727, 4.127], [5.994, 8.057, 9.045], [10.28, 2.404, 9.924], [2.721, 8.49, 5.931], [13.026, 8.195, 7.794], [13.174, 12.97, 6.409], [9.023, 9.313, 11.456], [2.588, 9.426, 10.301], [2.865, 10.811, 6.308], [8.149, 13.736, 0.738], [3.264, 0.594, 9.946], [4.011, 10.028, 12.086], [0.717, 10.81, 10.59], [0.156, 0.424, 12.049], [7.318, 13.489, 4.353], [5.104, 4.466, 9.366], [1.929, 5.231, 8.164], [13.346, 0.973, 4.824], [11.684, 4.203, 2.771], [10.395, 12.693, 11.181], [10.128, 8.471, 3.536], [6.371, 2.52, 9.594], [6.475, 3.312, 0.16], [5.864, 3.067, 5.805], [6.444, 13.149, 11.132]]}}, "structure_relaxed_by_dft": {"cubic_cell_side_angstrom": 13.742, "positions_angstrom": {"As": [[1.808, 1.129, 4.748], [1.447, 12.486, 12.322], [1.028, 3.23, 7.349], [7.894, 11.356, 8.559], [8.76, 5.48, 4.564], [4.754, 1.553, 11.156], [3.481, 4.587, 13.645], [12.526, 7.74, 11.426], [5.166, 10.54, 6.138], [11.917, 12.741, 2.507], [7.647, 12.207, 2.921], [7.327, 3.205, 2.047], [6.828, 5.792, 9.788], [6.098, 12.139, 13.429], [12.356, 8.4, 2.919], [0.408, 6.017, 1.048]], "Ge": [[7.917, 8.011, 7.043], [13.497, 5.948, 8.559], [10.547, 0.111, 9.328], [4.552, 7.982, 12.823], [0.214, 8.199, 5.749]], "Se": [[10.601, 7.997, 12.818], [6.916, 8.962, 1.432], [0.394, 7.831, 13.202], [1.112, 4.109, 13.546], [0.754, 11.633, 0.754], [12.636, 4.359, 7.014], [5.516, 11.75, 8.173], [8.75, 4.257, 12.577], [12.196, 11.044, 0.765], [1.365, 2.039, 10.88], [12.778, 13.345, 8.449], [13.248, 10.074, 4.498], [8.058, 5.489, 2.255], [10.833, 10.604, 10.285], [9.878, 7.043, 7.919], [4.127, 0.729, 1.877], [3.909, 6.073, 1.807], [11.576, 0.723, 0.869], [6.961, 6.938, 5.168], [8.535, 10.25, 6.514], [8.786, 13.471, 7.777], [1.894, 1.295, 2.316], [10.334, 2.58, 12.151], [9.106, 9.652, 1.576], [4.997, 3.323, 2.812], [3.393, 8.276, 1.129], [8.762, 5.084, 8.472], [6.834, 7.46, 13.3], [9.891, 12.598, 3.79], [7.848, 3.247, 5.181], [10.436, 2.288, 2.17], [11.792, 5.55, 1.13], [4.688, 12.381, 4.643], [3.634, 6.096, 11.757], [12.398, 5.497, 10.615], [3.992, 12.224, 0.79], [2.088, 3.496, 5.162], [12.716, 6.598, 4.534], [6.298, 7.923, 8.802], [10.734, 2.439, 9.835], [2.59, 8.031, 5.62], [13.295, 8.281, 8.05], [12.554, 13.029, 6.141], [9.278, 9.138, 11.198], [2.79, 10.082, 9.984], [2.775, 10.285, 6.391], [7.496, 13.657, 0.978], [2.992, 0.98, 9.573], [4.547, 10.002, 11.563], [0.766, 10.533, 11.061], [13.558, 0.357, 11.561], [6.698, 13.576, 4.673], [5.403, 4.205, 8.574], [1.983, 5.141, 8.501], [13.133, 1.32, 5.076], [11.893, 3.943, 2.9], [10.377, 12.677, 11.386], [9.991, 8.441, 3.456], [6.387, 2.296, 9.519], [6.725, 3.399, 13.404], [5.559, 3.536, 5.186], [6.123, 13.324, 11.293]]}}, "run_times": ["a learned potential's quench at 0.5 K/ps in LAMMPS, 4 melts to a run, 4 runs (400 atoms): 6,882 to 7,245 s each on 4 vCPUs (AMD EPYC).", "a learned potential's quench of 6 small cells in LAMMPS (83 atoms): 278 s on 4 vCPUs (AMD EPYC).", "r²SCAN-D3 relaxation, 6 runs (78 to 83 atoms): 254 to 652 s each on 16 vCPUs (AMD EPYC, Intel Xeon).", "r²SCAN-D3 single point, 6 runs (78 to 83 atoms): 10 to 30 s each on 16 vCPUs (AMD EPYC, Intel Xeon).", "HSE06 single point, 6 runs (78 to 83 atoms): 36 to 70 s each on 16 vCPUs (AMD EPYC, Intel Xeon)."]}